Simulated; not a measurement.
{"formula": "In2SiF6", "space_group": "Fmmm", "property": "infrared spectrum", "method": {"name": "r²SCAN+rVV10, from the harmonic vibrations at Γ and the Born charges, with the response to a field in r²SCAN", "program": "dft", "known_error": "In our tests of r²SCAN on 200 measured infrared and Raman lines of 41 crystals, half of the frequencies were within 1.6% and nine in ten within 7%, soft ones worst, but no intensity was compared with a measurement."}, "notes": ["By symmetry, the optical modes are 4Ag + 2B1g + 3B2g + 3B3g, seen in Raman spectra alone; 4B1u + 4B2u + 3B3u, seen in infrared spectra alone; and Au, seen in neither.", "Only a few kinds of bond are examined in naming a mode's motion, so it may also stretch others.", "The lines are at their harmonic, transverse frequencies. Stability away from Γ wasn't calculated. Intensities are areas, averaged over directions and for a mole of the formula as it's written. A relative one has the largest as 100, and is null where symmetry forbids the line. Brackets give the direction of the field that is absorbed. Only the main shares of the kinetic energy are given.", "The remaining notes are on the crystal's structure and ground state.", "The gap of a halide in r²SCAN+rVV10 is typically 25 to 35% too narrow, by our tests."], "caution": "Some of these results are doubtful; see the notes after them.", "structure": {"cell": {"a": 6.041, "b": 7.084, "c": 13.273}, "sites": [["In", "8i", 0, 0, 0.3417], ["Si", "4a", 0, 0, 0], ["F", "8g", 0.2837, 0, 0], ["F", "16m", 0, 0.1666, 0.0906]], "relaxed_in": "r²SCAN+rVV10", "starting_structure": "a guess, made by putting other elements into another crystal's structure, and relaxing or resizing it with learned potentials"}, "values": {"infrared_active_lines": 11, "strongest_line_cm-1": 740, "its_intensity_km_per_mol": 1030, "total_intensity_km_per_mol": 3998, "highest_polar_longitudinal_frequency_cm-1": 822, "lines": [{"frequency_cm-1": 23, "symmetry": "B1g", "relative_intensity": null, "raman_active": true, "kinetic_energy": "F 100%", "motion": "turns SiF₆ groups"}, {"frequency_cm-1": 40, "symmetry": "B2g", "relative_intensity": null, "raman_active": true, "kinetic_energy": "In 95%"}, {"frequency_cm-1": 54, "symmetry": "B3g", "relative_intensity": null, "raman_active": true, "kinetic_energy": "In 99%"}, {"frequency_cm-1": 68, "symmetry": "B3u (∥ a)", "relative_intensity": 12, "raman_active": false, "kinetic_energy": "F 56%, In 38%", "motion": "shifts SiF₆ groups"}, {"frequency_cm-1": 80, "symmetry": "B2u (∥ b)", "relative_intensity": 22, "raman_active": false, "kinetic_energy": "F 54%, In 38%", "motion": "shifts SiF₆ groups"}, {"frequency_cm-1": 97, "symmetry": "B3g", "relative_intensity": null, "raman_active": true, "kinetic_energy": "F 99%", "motion": "turns SiF₆ groups"}, {"frequency_cm-1": 103, "symmetry": "B1u (∥ c)", "relative_intensity": 27, "raman_active": false, "kinetic_energy": "F 52%, In 38%", "motion": "shifts SiF₆ groups"}, {"frequency_cm-1": 116, "symmetry": "B2g", "relative_intensity": null, "raman_active": true, "kinetic_energy": "F 95%", "motion": "turns SiF₆ groups"}, {"frequency_cm-1": 121, "symmetry": "Ag", "relative_intensity": null, "raman_active": true, "kinetic_energy": "In 100%"}, {"frequency_cm-1": 242, "symmetry": "Au", "relative_intensity": null, "raman_active": false, "kinetic_energy": "F 100%", "motion": "bends SiF₆ groups"}, {"frequency_cm-1": 271, "symmetry": "B2u (∥ b)", "relative_intensity": 0, "raman_active": false, "kinetic_energy": "F 100%", "motion": "bends SiF₆ groups"}, {"frequency_cm-1": 293, "symmetry": "B1u (∥ c)", "relative_intensity": 8, "raman_active": false, "kinetic_energy": "F 99%", "motion": "bends SiF₆ groups"}, {"frequency_cm-1": 379, "symmetry": "B1g", "relative_intensity": null, "raman_active": true, "kinetic_energy": "F 100%", "motion": "bends SiF₆ groups"}, {"frequency_cm-1": 387, "symmetry": "B2g", "relative_intensity": null, "raman_active": true, "kinetic_energy": "F 100%", "motion": "bends SiF₆ groups"}, {"frequency_cm-1": 394, "symmetry": "Ag", "relative_intensity": null, "raman_active": true, "kinetic_energy": "F 100%", "motion": "bends SiF₆ groups"}, {"frequency_cm-1": 441, "symmetry": "B2u (∥ b)", "relative_intensity": 4, "raman_active": false, "kinetic_energy": "F 76%, Si 24%", "motion": "bends SiF₆ groups"}, {"frequency_cm-1": 455, "symmetry": "B3g", "relative_intensity": null, "raman_active": true, "kinetic_energy": "F 100%", "motion": "stretches Si–F antisymmetrically"}, {"frequency_cm-1": 457, "symmetry": "B3u (∥ a)", "relative_intensity": 10, "raman_active": false, "kinetic_energy": "F 75%, Si 25%", "motion": "bends SiF₆ groups"}, {"frequency_cm-1": 476, "symmetry": "Ag", "relative_intensity": null, "raman_active": true, "kinetic_energy": "F 100%", "motion": "stretches Si–F antisymmetrically"}, {"frequency_cm-1": 486, "symmetry": "B1u (∥ c)", "relative_intensity": 14, "raman_active": false, "kinetic_energy": "F 80%, Si 20%", "motion": "bends SiF₆ groups"}, {"frequency_cm-1": 644, "symmetry": "B3u (∥ a)", "relative_intensity": 95, "raman_active": false, "kinetic_energy": "Si 61%, F 39%", "motion": "stretches Si–F antisymmetrically"}, {"frequency_cm-1": 666, "symmetry": "Ag", "relative_intensity": null, "raman_active": true, "kinetic_energy": "F 100%", "motion": "stretches Si–F symmetrically"}, {"frequency_cm-1": 704, "symmetry": "B2u (∥ b)", "relative_intensity": 96, "raman_active": false, "kinetic_energy": "Si 60%, F 40%", "motion": "stretches Si–F antisymmetrically"}, {"frequency_cm-1": 740, "symmetry": "B1u (∥ c)", "relative_intensity": 100, "raman_active": false, "kinetic_energy": "Si 62%, F 38%", "motion": "stretches Si–F antisymmetrically"}]}, "ground_state": {"method": "r²SCAN+rVV10", "program": "dft", "energy_above_hull_meV_per_atom": 0, "magnetic_order": "none"}, "notes_on_the_results": {"notes": ["The second strongest line, at 704 cm⁻¹, is 96% as strong as the strongest, so a small error could make them change places.", "The Born charges, as means over directions and each element's atoms, are 1.89 for In, 4.23 for Si and −1.33 for F. A line's dipole needn't follow from the mean Born charges, since their principal values run from 1.24 to 2.42 for In and from −2.09 to −0.62 for F.", "The lowest vibration at Γ, at 23 cm⁻¹, is too near zero to tell whether the crystal would distort.", "The remaining notes are on the crystal's structure and ground state.", "The crystal's relaxation began in space group C2/m with 9 atoms in the primitive cell, and ended within 0.03 Å of the higher symmetry of space group Fmmm."]}, "run_times": {"this_property": ["r²SCAN+rVV10 finite-difference Γ-point phonons with their ground state (9 atoms, 72 k-points): 68 s on 16 vCPUs (Intel Xeon).", "r²SCAN DFPT permittivity and Born charges with their ground state (9 atoms, 72 k-points, further k-points of its own for the field's response): 28 s on 16 vCPUs (AMD EPYC).", "Together these used 26 vCPU-minutes."]}}